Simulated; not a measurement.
{"series": "Wet etching of Ge(GeH₃)(OH)₂–GeH₃ by HF₂⁻", "what_changes": "the number of explicit waters", "about": "These values are gathered from the members' own records, and the series may have further members that aren't given here. A pair of members is compared in the methods that have both. The methods disagree on it if two put it in opposite orders, each by more than any stated margin, and it's otherwise too close to tell if one is within that margin. Signs are counted likewise. A percentage is null where the mean size is within the margin. Agreement between methods doesn't show that they're right.", "quantities": [{"quantity": "the free-energy barrier at 25 °C, in kJ/mol, as the largest rise from the separate reactants, their complex or an intermediate", "methods_and_checks": ["Each cluster is a free molecule, whose name gives the bond that breaks after a dash, or as atoms 1 and 2 of its SMILES, and one step's rate isn't a film's etch rate. The functionals' values are def2-TZVPD single points by PySCF 2.15.1, in SMD water unless another continuum is named, on B3LYP-D4's structures, which a learned potential proposed, and with B3LYP-D4's vibrations. Any CCSD(T) is Psi4 1.11's DLPNO, with MP2's correction to the basis limit and ωB97M-V's solvation. The separate reactants are the cluster alone, and the etchant with its waters, each at 1 mol/L but for water, which is pure. Every method's barrier is along the path whose top is the lowest found by ωB97M-V, though it may start from a minimum beside that path, and every method's highest free energy is on that same path, which needn't be the lowest by the other methods. These calculations missed their check against measurements. ωB97M-V's barriers are 13 kJ/mol (17%) off on average for molecules in water, and order 49 of 53 clearly different pairs rightly, but its differences are about as far off as the measured ones are large. Against films' etch rates it's 27 kJ/mol (30%) off for Si, Ge and their compounds, and 44 (54%) too low for metals' oxides. It orders only 24 of 35 clear pairs of films rightly, and wrongly makes nitride faster than silica in dilute HF, and Ge slower than Si in H₂O₂.", {"for": ["no further water molecules", "1 further water molecule"], "about": "The continuum alone hydrates a small ion too weakly, so with few waters the separate reactants lie too high, by tens of kJ/mol where there are none, and the levels above them are too low. The barrier can still be much higher, with so little water to carry a proton or hydrate the group that leaves."}], "members": [{"member": "no further water molecules", "note": "Associative. Its record lists a doubt.", "ωB97M-V": 101.6, "PBE0-D3(BJ)": 103.3, "r²SCAN-D4": 96.4, "LC-ωPBE-D3(BJ)": 120.6, "ωB97M-V in C-PCM": 95.5}, {"member": "1 further water molecule", "note": "Associative.", "ωB97M-V": 112.8, "PBE0-D3(BJ)": 112.9, "r²SCAN-D4": 105.7, "LC-ωPBE-D3(BJ)": 131.5, "ωB97M-V in C-PCM": 110.7}, {"member": "2 further water molecules", "note": "Direct.", "ωB97M-V": 134.2, "PBE0-D3(BJ)": 128.4, "r²SCAN-D4": 114.8, "LC-ωPBE-D3(BJ)": 146.6, "ωB97M-V in C-PCM": 123.4}, {"member": "3 further water molecules", "note": "Associative.", "ωB97M-V": 120.8, "PBE0-D3(BJ)": 118.8, "r²SCAN-D4": 108.7, "LC-ωPBE-D3(BJ)": 142.9, "ωB97M-V in C-PCM": 112.6}, {"member": "4 further water molecules", "note": "Associative.", "ωB97M-V": 126.2, "PBE0-D3(BJ)": 119.3, "r²SCAN-D4": 106.7, "LC-ωPBE-D3(BJ)": 137.9, "ωB97M-V in C-PCM": 115.5}, {"member": "6 further water molecules", "note": "Associative.", "ωB97M-V": 123.1, "PBE0-D3(BJ)": 117.2, "r²SCAN-D4": 114.9, "LC-ωPBE-D3(BJ)": 137.5, "ωB97M-V in C-PCM": 121.1}], "agreement": {"margin": 4.0, "all methods": {"on_each_member's_sign": {"agree": 6, "disagree": 0}, "on_each_pair's_order": {"agree": 8, "disagree": 2, "too_close_to_tell": 5}}, "PBE0-D3(BJ) against ωB97M-V": {"on_each_member's_sign": {"agree": 6, "disagree": 0}, "on_each_pair's_order": {"agree": 12, "disagree": 0, "too_close_to_tell": 3}, "mean_difference": -3.13, "mean_absolute_difference_as_percent_of_the_mean_size": 3.1, "mean_absolute_difference_in_changes_between_members_as_percent_of_their_mean_size": 31.5}, "r²SCAN-D4 against ωB97M-V": {"on_each_member's_sign": {"agree": 6, "disagree": 0}, "on_each_pair's_order": {"agree": 9, "disagree": 0, "too_close_to_tell": 6}, "mean_difference": -11.9, "mean_absolute_difference_as_percent_of_the_mean_size": 9.9, "mean_absolute_difference_in_changes_between_members_as_percent_of_their_mean_size": 54.6}, "LC-ωPBE-D3(BJ) against ωB97M-V": {"on_each_member's_sign": {"agree": 6, "disagree": 0}, "on_each_pair's_order": {"agree": 11, "disagree": 1, "too_close_to_tell": 3}, "mean_difference": 16.4, "mean_absolute_difference_as_percent_of_the_mean_size": 13.7, "mean_absolute_difference_in_changes_between_members_as_percent_of_their_mean_size": 37.0}, "ωB97M-V in C-PCM against ωB97M-V": {"on_each_member's_sign": {"agree": 6, "disagree": 0}, "on_each_pair's_order": {"agree": 10, "disagree": 0, "too_close_to_tell": 5}, "mean_difference": -6.65, "mean_absolute_difference_as_percent_of_the_mean_size": 5.6, "mean_absolute_difference_in_changes_between_members_as_percent_of_their_mean_size": 35.0}}}, {"quantity": "the path's highest free energy above the separate reactants at 25 °C, in kJ/mol", "methods_and_checks": ["Each cluster is a free molecule, whose name gives the bond that breaks after a dash, or as atoms 1 and 2 of its SMILES, and one step's rate isn't a film's etch rate. The functionals' values are def2-TZVPD single points by PySCF 2.15.1, in SMD water unless another continuum is named, on B3LYP-D4's structures, which a learned potential proposed, and with B3LYP-D4's vibrations. Any CCSD(T) is Psi4 1.11's DLPNO, with MP2's correction to the basis limit and ωB97M-V's solvation. The separate reactants are the cluster alone, and the etchant with its waters, each at 1 mol/L but for water, which is pure. Every method's barrier is along the path whose top is the lowest found by ωB97M-V, though it may start from a minimum beside that path, and every method's highest free energy is on that same path, which needn't be the lowest by the other methods. These calculations missed their check against measurements. ωB97M-V's barriers are 13 kJ/mol (17%) off on average for molecules in water, and order 49 of 53 clearly different pairs rightly, but its differences are about as far off as the measured ones are large. Against films' etch rates it's 27 kJ/mol (30%) off for Si, Ge and their compounds, and 44 (54%) too low for metals' oxides. It orders only 24 of 35 clear pairs of films rightly, and wrongly makes nitride faster than silica in dilute HF, and Ge slower than Si in H₂O₂.", {"for": ["no further water molecules", "1 further water molecule"], "about": "The continuum alone hydrates a small ion too weakly, so with few waters the separate reactants lie too high, by tens of kJ/mol where there are none, and the levels above them are too low. The barrier can still be much higher, with so little water to carry a proton or hydrate the group that leaves."}], "members": [{"member": "no further water molecules", "ωB97M-V": 101.6, "PBE0-D3(BJ)": 103.3, "r²SCAN-D4": 93.5, "LC-ωPBE-D3(BJ)": 120.6, "ωB97M-V in C-PCM": 95.5}, {"member": "1 further water molecule", "ωB97M-V": 112.8, "PBE0-D3(BJ)": 112.9, "r²SCAN-D4": 105.7, "LC-ωPBE-D3(BJ)": 131.5, "ωB97M-V in C-PCM": 110.7}, {"member": "2 further water molecules", "ωB97M-V": 134.2, "PBE0-D3(BJ)": 128.4, "r²SCAN-D4": 114.8, "LC-ωPBE-D3(BJ)": 146.6, "ωB97M-V in C-PCM": 123.4}, {"member": "3 further water molecules", "ωB97M-V": 120.8, "PBE0-D3(BJ)": 118.8, "r²SCAN-D4": 108.7, "LC-ωPBE-D3(BJ)": 142.9, "ωB97M-V in C-PCM": 112.6}, {"member": "4 further water molecules", "ωB97M-V": 126.2, "PBE0-D3(BJ)": 119.3, "r²SCAN-D4": 106.7, "LC-ωPBE-D3(BJ)": 137.9, "ωB97M-V in C-PCM": 115.5}, {"member": "6 further water molecules", "ωB97M-V": 123.1, "PBE0-D3(BJ)": 117.2, "r²SCAN-D4": 114.9, "LC-ωPBE-D3(BJ)": 137.5, "ωB97M-V in C-PCM": 121.1}], "agreement": {"margin": 4.0, "all methods": {"on_each_member's_sign": {"agree": 6, "disagree": 0}, "on_each_pair's_order": {"agree": 8, "disagree": 2, "too_close_to_tell": 5}}, "PBE0-D3(BJ) against ωB97M-V": {"on_each_member's_sign": {"agree": 6, "disagree": 0}, "on_each_pair's_order": {"agree": 12, "disagree": 0, "too_close_to_tell": 3}, "mean_difference": -3.13, "mean_absolute_difference_as_percent_of_the_mean_size": 3.1, "mean_absolute_difference_in_changes_between_members_as_percent_of_their_mean_size": 31.5}, "r²SCAN-D4 against ωB97M-V": {"on_each_member's_sign": {"agree": 6, "disagree": 0}, "on_each_pair's_order": {"agree": 9, "disagree": 0, "too_close_to_tell": 6}, "mean_difference": -12.4, "mean_absolute_difference_as_percent_of_the_mean_size": 10.4, "mean_absolute_difference_in_changes_between_members_as_percent_of_their_mean_size": 48.6}, "LC-ωPBE-D3(BJ) against ωB97M-V": {"on_each_member's_sign": {"agree": 6, "disagree": 0}, "on_each_pair's_order": {"agree": 11, "disagree": 1, "too_close_to_tell": 3}, "mean_difference": 16.4, "mean_absolute_difference_as_percent_of_the_mean_size": 13.7, "mean_absolute_difference_in_changes_between_members_as_percent_of_their_mean_size": 37.0}, "ωB97M-V in C-PCM against ωB97M-V": {"on_each_member's_sign": {"agree": 6, "disagree": 0}, "on_each_pair's_order": {"agree": 10, "disagree": 0, "too_close_to_tell": 5}, "mean_difference": -6.65, "mean_absolute_difference_as_percent_of_the_mean_size": 5.6, "mean_absolute_difference_in_changes_between_members_as_percent_of_their_mean_size": 35.0}}}]}